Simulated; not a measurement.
{"formula": "Ti2Mn3Ga", "space_group": "P6_3/mmc", "property": "magnetocrystalline anisotropy and orbital moments", "method": {"name": "r²SCAN with spin–orbit coupling, in the projected form, by second variation, summed by tetrahedra, without the spins' canting", "program": "dft", "known_error": "On 20 ferromagnetic metals in our tests, given their measured structures and orders, it had the measured easy direction for 16 and the anisotropy constant within a factor of two for 10, but another order can reverse its sign. r²SCAN has no unique form for spins that can tilt. On 60 random magnets with small cells, in the DFT code but with smearing, older PAW data and coarser k-meshes, the spin–orbit part in its multicollinear form, which we trust less, differed from the projected form's by a median of 21%, and had the other sign for 6."}, "notes": ["The anisotropy is for 0 K, and includes the dipolar energy. We haven't tested the orbital moments against measurements.", "The remaining notes are on the crystal's structure and ground state.", "A non-collinear magnetic order, of which none was calculated, may be lower.", "r²SCAN can give a metal moments that are too large, or that the real one lacks, and can choose the wrong order."], "caution": "The crystal's structure or ground state is in some doubt; see the notes after the results.", "structure": {"cell": {"a": 5.008, "c": 8.066}, "sites": [["Ti", "4f", "1/3", "2/3", 0.0685], ["Mn", "6h", 0.8273, 0.6546, 0.25], ["Ga", "2a", 0, 0, 0]], "relaxed_in": "r²SCAN", "starting_structure": "a guess, made by putting other elements into a known structure and scaling its cell"}, "values": {"anisotropy_constant_MJ_per_m3": 0.14, "anisotropy_energy_meV_per_magnetic_atom": 0.026, "easy_axis": "c", "hard_axis": "[120]", "direction_is_clear_of_the_k_point_error": true, "orbital_moments_μB": {"spins along c": {"Ti": -0.007, "Mn": 0.008}, "spins along a": {"Ti": -0.008, "Mn": 0.007}}}, "ground_state": {"method": "r²SCAN", "program": "dft", "energy_above_hull_meV_per_atom": null, "magnetic_order": "antiferromagnetic", "kind_of_order_is_decided_in_this_method": false}, "notes_on_the_results": {"notes": ["In the calculated order, spins are opposed in 2/3 of the Mn–Mn pairs at 2.41 Å and in 2/3 at 2.59 Å. The real crystal's pattern can be another.", "Spin–orbit coupling is added to the collinear state by second variation. In r²SCAN the spin moments within atomic spheres are Ti ±0.41; Mn ±2.96 and ±2.92 μB. The magnetic atoms are taken to be those of Mn.", "The easiest direction is c. Spins along a cost 0.0262 meV per magnetic atom more, and along [120], the hardest, 0.1856. The barrier between the first two is K = 0.144 MJ/m³, to within about 0.018 from the k-points and how they are summed. The order has less symmetry than the crystal, and these directions are for one of its domains.", "In meV per magnetic atom, the energy along a less that along c is made of +0.047 from spin–orbit coupling in second variation with smearing, +0.003 from removing the smearing and −0.023 from the dipolar fields between the atoms (without a sample's shape). Half the change in each element's spin–orbit energy is Ti +0.010, Mn +0.028, Ga +0.009. That splits what two elements cause together equally between them, and would add up to the first part if second order were exact.", "Orbital moments are means over a site's atoms, projected on orthogonalised (Löwdin) atomic orbitals, in second variation, and positive where parallel to the atom's spin.", "The dipolar part is summed over the spin density of the run without spin–orbit coupling. It leaves out each atom's field on itself, taking an atom to be all the points that lie nearest to it. With touching spheres as the atoms, it would be −0.019 meV per magnetic atom, in place of −0.023.", "In its projected form, r²SCAN sees the spin density only along the direction that is being tested, so a tilt of the spins away from that direction has no exchange field. Symmetry lets the spins cant when they lie along some of these directions. The projected form leaves out the energy of that canting, which can exceed the whole anisotropy, and reverse its sign.", "The finest k-mesh has 2,048 points. The directions' energies are summed on it by tetrahedra, which have no smearing but converge more slowly with the k-mesh. The density, the spin and orbital moments and the elements' shares have a Gaussian smearing of 0.1 eV. The PAW data and the cutoff, of 528 eV, are the defaults of the DFT code.", "The remaining notes are on the crystal's structure and ground state.", "The magnetic order is undecided, since the lowest states are too close to rank with confidence.", "In its magnetic order, a distortion strains the crystal by up to 2.7% and shifts atoms by up to 0.04 Å, which is averaged out in the structure that is given.", "The energy above the hull isn't given."]}, "run_times": {"this_property": ["r²SCAN single point (12 atoms, 256 k-points, spin-polarised): 59 s on 4 vCPUs (Intel Xeon).", "NumPy and SciPy, dipolar sum over the spin density: 5 s on 4 vCPUs (Intel Xeon).", "r²SCAN single point with force-theorem magnetic anisotropy, continued from the converged state (12 atoms, 256 k-points, 2,048-point k-mesh for the non-self-consistent bands, spin-polarised): 9.9 min on 4 vCPUs (Intel Xeon).", "Together these used 44 vCPU-minutes."]}}